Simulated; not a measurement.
{"series": "Whole layers on Pd(100)", "what_changes": "the metal", "about": "These values are gathered from the members' own records, and the series may have further members that aren't given here. A pair of members is compared in the methods that have both. The methods disagree on it if two put it in opposite orders, each by more than any stated margin, and it's otherwise too close to tell if one is within that margin. Signs are counted likewise. A percentage is null where the mean size is within the margin. Agreement between methods doesn't show that they're right.", "quantities": [{"quantity": "layer 1's energy per atom over the bulk metal, in eV", "methods_and_checks": ["Slab DFT in our DFT code, on pseudomorphic layers in the face's smallest cell, whose stacking r²SCAN+rVV10 chose and each method relaxed (VASP's values are single points). A negative first layer wets. This method missed our own mark against measurements. In r²SCAN+rVV10 the first layer's sign gave the observed growth in 29 of 35 pairs, and wrongly said 'wets' in 1 and 'does not wet' in 5, while guessing that metals alone are wetted gets 29. Most of the latter misses are cobalt's. Real growth needn't be in equilibrium, and no nitride or carbide was among those pairs. On twelve of their own faces, metals' layers, which should be zero, were within 0.04 eV of it (about 1% of their cohesive energies). The smallest cell can hold a layer that isn't stable. "], "members": [{"member": "Ag", "note": "Its own record lists doubts.", "r²SCAN+rVV10": -0.43, "PBEsol": -0.42, "rev-vdW-DF2": -0.42, "RPBE": -0.37}, {"member": "Al", "note": "Its own record lists doubts.", "r²SCAN+rVV10": -1.26, "PBEsol": -1.29, "rev-vdW-DF2": -1.26, "RPBE": -1.08}, {"member": "Au", "note": "Its own record lists doubts.", "r²SCAN+rVV10": -0.44, "PBEsol": -0.45, "rev-vdW-DF2": -0.43, "RPBE": -0.41}, {"member": "Co", "note": "Its own record lists doubts.", "r²SCAN+rVV10": 0.29, "PBEsol": 0.58, "rev-vdW-DF2": 0.54, "RPBE": 0.51}, {"member": "Cu", "note": "Its own record lists doubts.", "r²SCAN+rVV10": -0.12, "PBEsol": -0.16, "rev-vdW-DF2": -0.19, "RPBE": -0.14}, {"member": "Fe", "note": "Its own record lists doubts.", "r²SCAN+rVV10": 0.16, "PBEsol": 0.39, "rev-vdW-DF2": 0.34, "RPBE": 0.3}, {"member": "Ir", "note": "Its own record lists doubts.", "r²SCAN+rVV10": 1.01, "PBEsol": 0.89, "rev-vdW-DF2": 0.89, "RPBE": 0.97}, {"member": "Mo", "note": "Its own record lists doubts.", "r²SCAN+rVV10": 0.84, "PBEsol": 0.71, "rev-vdW-DF2": 0.75, "RPBE": 0.91}, {"member": "Nb", "note": "Its own record lists doubts.", "r²SCAN+rVV10": 0.07, "PBEsol": 0.03, "rev-vdW-DF2": 0.08, "RPBE": 0.21}, {"member": "Ni", "note": "Its own record lists doubts.", "r²SCAN+rVV10": 0.32, "PBEsol": 0.38, "rev-vdW-DF2": 0.34, "RPBE": 0.35}, {"member": "Os", "note": "Its own record lists doubts.", "r²SCAN+rVV10": 1.63, "PBEsol": 1.49, "rev-vdW-DF2": 1.49, "RPBE": 1.62}, {"member": "Pt", "note": "Its own record lists doubts.", "r²SCAN+rVV10": 0.12, "PBEsol": 0.1, "rev-vdW-DF2": 0.11, "RPBE": 0.14}, {"member": "Re", "note": "Its own record lists doubts.", "r²SCAN+rVV10": 1.37, "PBEsol": 1.21, "rev-vdW-DF2": 1.24, "RPBE": 1.41}, {"member": "Rh", "note": "Its own record lists doubts.", "r²SCAN+rVV10": 0.54, "PBEsol": 0.6, "rev-vdW-DF2": 0.59, "RPBE": 0.59}, {"member": "Ru", "note": "Its own record lists doubts.", "r²SCAN+rVV10": 1.08, "PBEsol": 1.12, "rev-vdW-DF2": 1.13, "RPBE": 1.18}, {"member": "Ta", "note": "Its own record lists doubts.", "r²SCAN+rVV10": 0.27, "PBEsol": 0.18, "rev-vdW-DF2": 0.21, "RPBE": 0.36}, {"member": "Ti", "note": "Its own record lists doubts.", "r²SCAN+rVV10": -0.54, "PBEsol": -0.49, "rev-vdW-DF2": -0.44, "RPBE": -0.3}, {"member": "V", "note": "Its own record lists doubts.", "r²SCAN+rVV10": 0.06, "PBEsol": 0.38, "rev-vdW-DF2": 0.42, "RPBE": 0.38}, {"member": "W", "note": "Its own record lists doubts.", "r²SCAN+rVV10": 1.19, "PBEsol": 0.99, "rev-vdW-DF2": 1.03, "RPBE": 1.22}, {"member": "Zn", "note": "Its own record lists doubts.", "r²SCAN+rVV10": -1.06, "PBEsol": -1.07, "rev-vdW-DF2": -1.06, "RPBE": -0.94}], "agreement": {"margin": 0.04, "PBEsol against r²SCAN+rVV10": {"on_each_member's_sign": {"agree": 19, "disagree": 0, "too_close_to_tell": 1}, "on_each_pair's_order": {"agree": 176, "disagree": 4, "too_close_to_tell": 10}, "mean_difference": 0.0035, "mean_absolute_difference_as_percent_of_the_mean_size": 16.0, "mean_absolute_difference_in_changes_between_members_as_percent_of_their_mean_size": 17.3}, "rev-vdW-DF2 against r²SCAN+rVV10": {"on_each_member's_sign": {"agree": 20, "disagree": 0}, "on_each_pair's_order": {"agree": 175, "disagree": 6, "too_close_to_tell": 9}, "mean_difference": 0.013, "mean_absolute_difference_as_percent_of_the_mean_size": 14.2, "mean_absolute_difference_in_changes_between_members_as_percent_of_their_mean_size": 15.9}, "RPBE against r²SCAN+rVV10": {"on_each_member's_sign": {"agree": 20, "disagree": 0}, "on_each_pair's_order": {"agree": 176, "disagree": 5, "too_close_to_tell": 9}, "mean_difference": 0.0905, "mean_absolute_difference_as_percent_of_the_mean_size": 15.2, "mean_absolute_difference_in_changes_between_members_as_percent_of_their_mean_size": 11.7}}}, {"quantity": "layer 2's energy per atom over the bulk metal, in eV", "methods_and_checks": ["Slab DFT in our DFT code, on pseudomorphic layers in the face's smallest cell, whose stacking r²SCAN+rVV10 chose and each method relaxed (VASP's values are single points). A negative first layer wets. This method missed our own mark against measurements. In r²SCAN+rVV10 the first layer's sign gave the observed growth in 29 of 35 pairs, and wrongly said 'wets' in 1 and 'does not wet' in 5, while guessing that metals alone are wetted gets 29. Most of the latter misses are cobalt's. Real growth needn't be in equilibrium, and no nitride or carbide was among those pairs. On twelve of their own faces, metals' layers, which should be zero, were within 0.04 eV of it (about 1% of their cohesive energies). The smallest cell can hold a layer that isn't stable. "], "members": [{"member": "Ag", "note": "Its own record lists doubts.", "r²SCAN+rVV10": 0.0, "PBEsol": 0.01, "rev-vdW-DF2": 0.0, "RPBE": 0.02}, {"member": "Al", "note": "Its own record lists doubts.", "r²SCAN+rVV10": -0.24, "PBEsol": -0.22, "rev-vdW-DF2": -0.24, "RPBE": -0.23}, {"member": "Au", "note": "Its own record lists doubts.", "r²SCAN+rVV10": 0.0, "PBEsol": 0.0, "rev-vdW-DF2": -0.01, "RPBE": 0.0}, {"member": "Co", "note": "Its own record lists doubts.", "r²SCAN+rVV10": 0.0, "PBEsol": -0.04, "rev-vdW-DF2": -0.04, "RPBE": -0.04}, {"member": "Cu", "note": "Its own record lists doubts.", "r²SCAN+rVV10": 0.0, "PBEsol": 0.0, "rev-vdW-DF2": -0.01, "RPBE": 0.0}, {"member": "Fe", "note": "Its own record lists doubts.", "r²SCAN+rVV10": 0.0, "PBEsol": 0.09, "rev-vdW-DF2": 0.06, "RPBE": 0.02}, {"member": "Ir", "note": "Its own record lists doubts.", "r²SCAN+rVV10": -0.16, "PBEsol": -0.18, "rev-vdW-DF2": -0.16, "RPBE": -0.18}, {"member": "Mo", "note": "Its own record lists doubts.", "r²SCAN+rVV10": -0.04, "PBEsol": -0.03, "rev-vdW-DF2": -0.06, "RPBE": -0.07}, {"member": "Nb", "note": "Its own record lists doubts.", "r²SCAN+rVV10": -0.36, "PBEsol": -0.33, "rev-vdW-DF2": -0.34, "RPBE": -0.34}, {"member": "Ni", "note": "Its own record lists doubts.", "r²SCAN+rVV10": 0.1, "PBEsol": 0.06, "rev-vdW-DF2": 0.05, "RPBE": 0.05}, {"member": "Os", "note": "Its own record lists doubts.", "r²SCAN+rVV10": -0.24, "PBEsol": -0.26, "rev-vdW-DF2": -0.26, "RPBE": -0.32}, {"member": "Pt", "note": "Its own record lists doubts.", "r²SCAN+rVV10": 0.03, "PBEsol": 0.0, "rev-vdW-DF2": 0.01, "RPBE": 0.01}, {"member": "Re", "note": "Its own record lists doubts.", "r²SCAN+rVV10": -0.25, "PBEsol": -0.23, "rev-vdW-DF2": -0.25, "RPBE": -0.32}, {"member": "Rh", "note": "Its own record lists doubts.", "r²SCAN+rVV10": 0.0, "PBEsol": -0.09, "rev-vdW-DF2": -0.08, "RPBE": -0.05}, {"member": "Ru", "note": "Its own record lists doubts.", "r²SCAN+rVV10": -0.13, "PBEsol": -0.25, "rev-vdW-DF2": -0.25, "RPBE": -0.25}, {"member": "Ta", "note": "Its own record lists doubts.", "r²SCAN+rVV10": -0.37, "PBEsol": -0.35, "rev-vdW-DF2": -0.36, "RPBE": -0.36}, {"member": "Ti", "note": "Its own record lists doubts.", "r²SCAN+rVV10": -0.27, "PBEsol": -0.31, "rev-vdW-DF2": -0.34, "RPBE": -0.33}, {"member": "V", "note": "Its own record lists doubts.", "r²SCAN+rVV10": -0.11, "PBEsol": -0.33, "rev-vdW-DF2": -0.37, "RPBE": -0.21}, {"member": "W", "note": "Its own record lists doubts.", "r²SCAN+rVV10": 0.04, "PBEsol": 0.02, "rev-vdW-DF2": 0.01, "RPBE": 0.01}, {"member": "Zn", "note": "Its own record lists doubts.", "r²SCAN+rVV10": 0.06, "PBEsol": 0.06, "rev-vdW-DF2": 0.03, "RPBE": 0.04}], "agreement": {"margin": 0.04, "PBEsol against r²SCAN+rVV10": {"on_each_member's_sign": {"agree": 11, "disagree": 0, "too_close_to_tell": 9}, "on_each_pair's_order": {"agree": 127, "disagree": 4, "too_close_to_tell": 59}, "mean_difference": -0.022, "mean_absolute_difference_as_percent_of_the_mean_size": 35.0, "mean_absolute_difference_in_changes_between_members_as_percent_of_their_mean_size": 39.7}, "rev-vdW-DF2 against r²SCAN+rVV10": {"on_each_member's_sign": {"agree": 10, "disagree": 0, "too_close_to_tell": 10}, "on_each_pair's_order": {"agree": 125, "disagree": 4, "too_close_to_tell": 61}, "mean_difference": -0.0335, "mean_absolute_difference_as_percent_of_the_mean_size": 35.4, "mean_absolute_difference_in_changes_between_members_as_percent_of_their_mean_size": 38.2}, "RPBE against r²SCAN+rVV10": {"on_each_member's_sign": {"agree": 10, "disagree": 0, "too_close_to_tell": 10}, "on_each_pair's_order": {"agree": 127, "disagree": 0, "too_close_to_tell": 63}, "mean_difference": -0.0305, "mean_absolute_difference_as_percent_of_the_mean_size": 32.1, "mean_absolute_difference_in_changes_between_members_as_percent_of_their_mean_size": 28.6}}}, {"quantity": "the first layer buried under the substrate's top one, over lying on it, in eV per atom", "methods_and_checks": ["Slab DFT in our DFT code, on pseudomorphic layers in the face's smallest cell, whose stacking r²SCAN+rVV10 chose and each method relaxed (VASP's values are single points). A negative first layer wets. This method missed our own mark against measurements. In r²SCAN+rVV10 the first layer's sign gave the observed growth in 29 of 35 pairs, and wrongly said 'wets' in 1 and 'does not wet' in 5, while guessing that metals alone are wetted gets 29. Most of the latter misses are cobalt's. Real growth needn't be in equilibrium, and no nitride or carbide was among those pairs. On twelve of their own faces, metals' layers, which should be zero, were within 0.04 eV of it (about 1% of their cohesive energies). The smallest cell can hold a layer that isn't stable. "], "members": [{"member": "Ag", "note": "Its own record lists doubts.", "r²SCAN+rVV10": 0.32, "PBEsol": 0.36, "rev-vdW-DF2": 0.33, "RPBE": 0.3}, {"member": "Al", "note": "Its own record lists doubts.", "r²SCAN+rVV10": -1.2, "PBEsol": -1.21, "rev-vdW-DF2": -1.18, "RPBE": -1.31}, {"member": "Au", "note": "Its own record lists doubts.", "r²SCAN+rVV10": 0.31, "PBEsol": 0.33, "rev-vdW-DF2": 0.31, "RPBE": 0.29}, {"member": "Co", "note": "Its own record lists doubts.", "r²SCAN+rVV10": -0.53, "PBEsol": -0.63, "rev-vdW-DF2": -0.6, "RPBE": -0.61}, {"member": "Cu", "note": "Its own record lists doubts.", "r²SCAN+rVV10": -0.12, "PBEsol": -0.08, "rev-vdW-DF2": -0.06, "RPBE": -0.11}, {"member": "Fe", "note": "Its own record lists doubts.", "r²SCAN+rVV10": -0.82, "PBEsol": -0.81, "rev-vdW-DF2": -0.79, "RPBE": -0.84}, {"member": "Ir", "note": "Its own record lists doubts.", "r²SCAN+rVV10": -0.59, "PBEsol": -0.6, "rev-vdW-DF2": -0.57, "RPBE": -0.61}, {"member": "Mo", "note": "Its own record lists doubts.", "r²SCAN+rVV10": -1.22, "PBEsol": -1.26, "rev-vdW-DF2": -1.26, "RPBE": -1.32}, {"member": "Nb", "note": "Its own record lists doubts.", "r²SCAN+rVV10": -1.23, "PBEsol": -1.26, "rev-vdW-DF2": -1.29, "RPBE": -1.36}, {"member": "Ni", "note": "Its own record lists doubts.", "r²SCAN+rVV10": -0.47, "PBEsol": -0.41, "rev-vdW-DF2": -0.39, "RPBE": -0.43}, {"member": "Os", "note": "Its own record lists doubts.", "r²SCAN+rVV10": -0.99, "PBEsol": -1.04, "rev-vdW-DF2": -1.0, "RPBE": -1.05}, {"member": "Pt", "note": "Its own record lists doubts.", "r²SCAN+rVV10": -0.16, "PBEsol": -0.16, "rev-vdW-DF2": -0.16, "RPBE": -0.17}, {"member": "Re", "note": "Its own record lists doubts.", "r²SCAN+rVV10": -1.28, "PBEsol": -1.33, "rev-vdW-DF2": -1.29, "RPBE": -1.35}, {"member": "Rh", "note": "Its own record lists doubts.", "r²SCAN+rVV10": -0.41, "PBEsol": -0.41, "rev-vdW-DF2": -0.4, "RPBE": -0.41}, {"member": "Ru", "note": "Its own record lists doubts.", "r²SCAN+rVV10": -0.64, "PBEsol": -0.82, "rev-vdW-DF2": -0.79, "RPBE": -0.79}, {"member": "Ta", "note": "Its own record lists doubts.", "r²SCAN+rVV10": -1.43, "PBEsol": -1.45, "rev-vdW-DF2": -1.46, "RPBE": -1.54}, {"member": "Ti", "note": "Its own record lists doubts.", "r²SCAN+rVV10": -1.31, "PBEsol": -1.41, "rev-vdW-DF2": -1.43, "RPBE": -1.45}, {"member": "V", "note": "Its own record lists doubts.", "r²SCAN+rVV10": -1.08, "PBEsol": -1.45, "rev-vdW-DF2": -1.45, "RPBE": -1.33}, {"member": "W", "note": "Its own record lists doubts.", "r²SCAN+rVV10": -1.44, "PBEsol": -1.47, "rev-vdW-DF2": -1.45, "RPBE": -1.54}, {"member": "Zn", "note": "Its own record lists doubts.", "r²SCAN+rVV10": -0.33, "PBEsol": -0.28, "rev-vdW-DF2": -0.27, "RPBE": -0.34}], "agreement": {"margin": 0.04, "PBEsol against r²SCAN+rVV10": {"on_each_member's_sign": {"agree": 20, "disagree": 0}, "on_each_pair's_order": {"agree": 172, "disagree": 4, "too_close_to_tell": 14}, "mean_difference": -0.0385, "mean_absolute_difference_as_percent_of_the_mean_size": 7.6, "mean_absolute_difference_in_changes_between_members_as_percent_of_their_mean_size": 14.6}, "rev-vdW-DF2 against r²SCAN+rVV10": {"on_each_member's_sign": {"agree": 20, "disagree": 0}, "on_each_pair's_order": {"agree": 169, "disagree": 4, "too_close_to_tell": 17}, "mean_difference": -0.029, "mean_absolute_difference_as_percent_of_the_mean_size": 7.3, "mean_absolute_difference_in_changes_between_members_as_percent_of_their_mean_size": 14.7}, "RPBE against r²SCAN+rVV10": {"on_each_member's_sign": {"agree": 20, "disagree": 0}, "on_each_pair's_order": {"agree": 174, "disagree": 0, "too_close_to_tell": 16}, "mean_difference": -0.0675, "mean_absolute_difference_as_percent_of_the_mean_size": 9.1, "mean_absolute_difference_in_changes_between_members_as_percent_of_their_mean_size": 12.3}}}]}